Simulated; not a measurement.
{"material": "P6₃/mmc MnBi(10-10) on Fddd Sc₂Te₃(001)", "family": "metals on semiconductors and insulators", "design": {"substrate": "Sc2Te3", "film": "MnBi", "fit": 1}, "method": "One abrupt interface between two stoichiometric slabs in vacuum, at 0 K, with the film strained to the substrate. Indices are on the axes of each space group's standard setting. Each crystal was relaxed beforehand in r²SCAN+rVV10 in VASP. The learned potential PET-MAD ranked its faces and endings, and with D3 chose the arrangement, and but for magnetic metals and some other magnets set the film's thinning and inner displacements and each slab's far face, which DFT holds as they are. r²SCAN+rVV10 in our DFT code (PAW, 480 eV, dipole correction) relaxed up to 6 Å on each side of the interface, and the same atoms of each slab alone, for up to three pairs of endings. The values are those of the pair with the highest work of separation less the cost of its two cuts, which is the potential's less what the bare slabs gain in DFT. Band edges are those of the unstrained bulk crystals in HSE06, plus any spin–orbit shift from r²SCAN in VASP, lined up by the atoms' potentials in each slab's middle, and followed to the interface along any field there.", "check_against_measurements": {"summary": "The barriers were compared with published measurements on 249 pairs, whatever face was measured and with a pair's two barriers related by its measured gap, and were 0.45 eV off for electrons and 0.53 for holes (root mean square), with the largest misses on wide gaps. Their differences between two substrates under one metal beat predicting none, though for electrons only narrowly without the gaps of over 5 eV, but those between two metals on one substrate didn't: they were 0.44 eV off against 0.38, though 70% of those measured at 0.2 eV or more had the right sign. The works were compared with those of 62 pairs, mostly from liquid drops on ceramics or glass and then raised by 28% (the median by which the solid metals' calculated surface energies exceed their liquids' measured surface tensions), and were 0.76 J/m² too high on average, most of all on nitrides, SiC and diamond, and their differences were worse than predicting none (1.04 against 0.54 J/m²). The dipole is unchecked. Where two metals' barriers were calculated to differ by 0.65 eV or more, the measured difference was typically a third of that, so a ranking of metals is the calculation's, and may not hold in real contacts. The 25 electron barriers that were calculated at 0.6 eV or less, with 1.5 eV or more for holes, were 0.5 eV too low on average. About a fifth of the library was added after this comparison: most of its magnets, ordered alloys and semimetals, every crystal of over 24 atoms, and those with Pr, Nd or a noble gas. Eleven electron barriers with those metals, seven of them Cr's, were then 0.77 eV off, or 0.43 without Cr on BN, which was 2.2 eV too low. Three more were stopped unfinished.", "properties": {"electron barrier": {"bar": "missed, with an error in a change of substrate of 0.63 eV, against a bar of 0.40 and 1.31 for predicting no change", "least_change_taken_as_resolved": "0.65 eV"}, "hole barrier": {"bar": "missed, with an error in a change of substrate of 0.80 eV, against a bar of 0.40 and 1.71 for predicting no change", "least_change_taken_as_resolved": "0.8 eV"}}, "failed": {"a barrier's change between two metals on one substrate": "an error of 0.44 eV, against a bar of 0.40 and 0.38 for predicting no change", "work of separation": "an error in a change of 1.04 J/m², against a bar of 0.45 and 0.54 for predicting no change"}}, "known_limit": "Against measurements of liquid metals on crystals with a gap, this method's works of separation did worse than predicting no change. They are those of ideal, clean faces, and can be many times the measured ones, above all on diamond, SiC and nitrides.", "warnings": ["r²SCAN often makes a magnetic metal's moments too large, as it may MnBi's.", "Nothing tests how far the two crystals would react in time, or whether this interface could be grown. Other faces, endings or oxygen contents can give very different values."], "caution": "Some of these results are doubtful; see the notes after them.", "substrate": {"formula": "Sc2Te3", "space_group": "Fddd", "lattice_lengths_A": [8.261, 11.688, 24.725], "face": "(001)", "cells_in_the_ending": 1, "outer_planes_before_relaxing": "ScTe₂, Sc₂Te₂ at 2.1 Å", "on_the_relaxed_bare_face": "each element's outermost atom lies at a depth of 0.0 Å for Te and 0.5 Å for Sc", "hse06_gap_eV": 0.33, "r2scan_rvv10_gap_without_spin_orbit_coupling_eV": 0.25, "spin_orbit_coupling_included": true, "bare_ionisation_energy_eV": 4.74, "bare_electron_affinity_eV": 4.41}, "film": {"formula": "MnBi", "space_group": "P6_3/mmc", "lattice_lengths_A": [4.28, 4.28, 5.998], "face": "(10-10)", "cells_in_the_ending": 1, "outer_planes_before_relaxing": "Bi, Mn₂ at 1.2 Å, Bi at 2.5 Å", "on_the_relaxed_bare_face": "each element's outermost atom lies at a depth of 0.0 Å for Bi and 1.4 Å for Mn", "note": "The lattice lengths are the unstrained crystal's, and the bare levels the strained film's.", "bare_work_function_eV": 4.39}, "fit": "2 cells of MnBi(10-10) on 1 of Sc₂Te₃(001), with [1-213] along [110], in 48.3 Å² and 72 atoms; the film is strained by −2.6% and −3.5% in the plane and +3.3% along its normal", "values": {"electron_barrier_eV": 0.14, "hole_barrier_eV": 0.19, "work_of_separation_J_per_m2": 0.89, "shortest_distance_across_A": 2.93, "interface_dipole_eV": -0.15}, "standard_errors": {"electron_barrier_eV": 0.2, "hole_barrier_eV": 0.2, "interface_dipole_eV": 0.2}, "definitions": {"electron_barrier_eV": "The substrate's conduction edge less the Fermi level.", "hole_barrier_eV": "The Fermi level less the substrate's valence edge.", "work_of_separation_J_per_m2": "The energy to part the interface into two relaxed slabs, with the film still strained.", "shortest_distance_across_A": "The shortest distance between an atom of the substrate and one of the film.", "interface_dipole_eV": "How far joining raises the film's levels against the substrate's, from where a common vacuum level puts them.", "standard_errors": "Rough allowances for tied endings, a field in a slab, charge in r²SCAN's bands or a semimetal's gap on the k-mesh. They aren't statistical, and leave out the method's own error."}, "search": ["the learned potential PET-MAD, with D3's dispersion, relaxed 32 placings, and has a work of separation of 1.50 J/m² for this one", "Sc₂Te₃ ends, before relaxing and in one cell of its face, in ScTe₂, Sc₂Te₂ at 2.1 Å", "MnBi ends, before relaxing and in one cell of its face, in Bi, Mn₂ at 1.2 Å, Bi at 2.5 Å", "the potential has no spin, and was given Ti in place of Mn", "in the search, magnetic MnBi kept its bulk's structure throughout"], "other_endings": [], "bonding": "shortest distance across 2.93 Å (Bi–Sc, the film's atom first); contacts within 1.17 times their covalent radii and 0.7 Å of both atoms' shortest: Bi–Sc 4.1 per nm² at 2.93 Å, Mn–Te 8.3 per nm² at 3.01–3.02 Å, Mn–Sc 4.1 per nm² at 3.41 Å", "magnetism": ["bulk MnBi is ferromagnetic, with 4.0 µB on Mn and 3.9 µB for each formula unit, which came lowest from 6 collinear starts in VASP's r²SCAN before it was relaxed, by 113 meV for each magnetic atom; longer and non-collinear orders weren't tried, and the real crystal's may differ", "in our DFT code's spheres, which differ from VASP's, its magnetic atoms nearest the interface have 3.9 to 4.0 µB on Mn, against 4.1 µB on Mn at the bare face; inside the slab they have 4.0 µB on Mn", "with spins started as in the bulk, the joined cell has 61.5 µB, and its parts 61.7"], "moments_of_the_structures_atoms_bohr_magnetons": [-0.0, -0.0, 0.0, -0.0, -0.0, -0.0, -0.0, 0.0, -0.0, -0.0, 0.0, 0.0, -0.0, 0.0, -0.0, -0.0, 0.0, 0.0, -0.0, -0.0, -0.0, -0.0, 0.0, 0.0, -0.0, -0.0, 0.0, 0.01, -0.0, -0.0, 0.0, 0.0, 0.01, 0.05, -0.01, -0.01, 0.06, 0.04, -0.0, -0.0, -0.21, 4.11, 4.11, -0.15, -0.15, 3.97, 3.96, -0.16, -0.15, 3.96, 3.96, -0.17, -0.14, 3.96, 3.94, -0.14, -0.21, 4.11, 4.11, -0.15, -0.15, 3.96, 3.97, -0.16, -0.15, 3.96, 3.96, -0.16, -0.14, 3.94, 3.96, -0.14], "structure": {"cell_A": [[7.156, 0.0, 0.0], [2.388, 6.746, 0.0], [0.0, 0.0, 51.84]], "symbols": "Te Te Sc Sc Te Te Sc Sc Te Te Te Te Sc Sc Te Te Sc Sc Te Te Te Te Sc Sc Te Te Sc Sc Te Te Te Te Sc Sc Te Te Sc Sc Te Te Bi Mn Mn Bi Bi Mn Mn Bi Bi Mn Mn Bi Bi Mn Mn Bi Bi Mn Mn Bi Bi Mn Mn Bi Bi Mn Mn Bi Bi Mn Mn Bi", "substrate_atoms": 40, "positions_from_the_learned_potential_A": [[7.02, 4.97, 6.79], [2.53, 1.78, 6.8], [4.77, 3.38, 7.34], [3.58, 0.0, 8.84], [6.02, 1.58, 9.05], [3.52, 5.17, 9.05], [8.35, 3.37, 8.84], [4.77, 3.38, 11.04], [2.4, 1.71, 10.97], [7.15, 5.04, 10.97], [3.58, 5.06, 13.04], [5.96, 1.69, 13.04], [1.19, 3.37, 13.07], [4.77, 3.37, 15.09], [7.14, 5.08, 15.1], [2.4, 1.66, 15.1], [2.39, 6.75, 15.11], [1.19, 3.37, 17.13], [5.96, 1.69, 17.16], [3.58, 5.06, 17.16], [2.39, 1.69, 19.22], [7.16, 5.06, 19.22], [0.0, -0.0, 19.25], [8.35, 3.37, 21.27], [3.6, 5.03, 21.28], [5.95, 1.71, 21.28], [5.97, 6.75, 21.29], [0.0, -0.0, 23.31], [7.16, 5.06, 23.34], [2.39, 1.69, 23.34], [5.97, 1.68, 25.47], [3.58, 5.06, 25.47], [5.97, 6.75, 25.34], [2.39, 6.74, 27.52], [2.33, 1.78, 27.28], [7.22, 4.95, 27.27], [4.78, 3.37, 27.5], [5.97, 6.73, 29.05], [3.6, 5.06, 29.71], [5.95, 1.67, 29.71], [5.97, 1.68, 45.05], [3.59, 2.52, 43.77], [5.97, 4.21, 43.77], [5.97, 6.74, 42.49], [4.78, 3.36, 41.22], [2.39, 4.21, 39.94], [4.78, 5.89, 39.94], [7.16, 5.05, 38.66], [5.97, 1.68, 37.39], [3.59, 2.52, 36.11], [5.97, 4.21, 36.11], [5.97, 6.74, 34.83], [4.78, 3.36, 33.56], [4.78, 0.83, 32.28], [7.16, 2.52, 32.28], [7.16, 5.05, 31.0], [3.59, 5.05, 45.05], [8.36, 5.89, 43.77], [1.2, 0.83, 43.77], [1.2, 3.36, 42.49], [2.39, 6.74, 41.22], [4.78, 0.83, 39.94], [7.16, 2.52, 39.94], [2.39, 1.68, 38.66], [3.59, 5.05, 37.39], [8.36, 5.89, 36.11], [1.2, 0.83, 36.11], [1.2, 3.36, 34.83], [2.39, 6.74, 33.56], [2.39, 4.21, 32.28], [4.78, 5.89, 32.28], [2.39, 1.68, 31.0]], "relaxed_positions_A": [[7.02, 4.97, 6.79], [2.53, 1.78, 6.8], [4.77, 3.38, 7.34], [3.58, 0.0, 8.84], [6.02, 1.58, 9.05], [3.52, 5.17, 9.05], [8.35, 3.37, 8.84], [4.77, 3.38, 11.04], [2.4, 1.71, 10.97], [7.15, 5.04, 10.97], [3.58, 5.06, 13.04], [5.96, 1.69, 13.04], [1.19, 3.37, 13.07], [4.77, 3.37, 15.09], [7.14, 5.08, 15.1], [2.4, 1.66, 15.1], [2.39, 6.75, 15.11], [1.19, 3.37, 17.13], [5.96, 1.69, 17.16], [3.58, 5.06, 17.16], [2.39, 1.69, 19.22], [7.16, 5.06, 19.22], [0.0, 0.0, 19.25], [8.35, 3.37, 21.27], [3.6, 5.03, 21.28], [5.95, 1.71, 21.28], [5.97, 6.75, 21.29], [0.0, 0.0, 23.31], [7.16, 5.06, 23.34], [2.39, 1.69, 23.34], [5.96, 1.68, 25.44], [3.59, 5.06, 25.44], [5.97, 6.75, 25.37], [2.39, 6.74, 27.49], [2.34, 1.78, 27.33], [7.21, 4.96, 27.32], [4.77, 3.37, 27.49], [5.97, 6.74, 29.16], [3.61, 5.07, 29.6], [5.94, 1.67, 29.6], [5.97, 1.68, 45.02], [3.58, 2.52, 43.74], [5.97, 4.21, 43.74], [5.97, 6.74, 42.47], [4.78, 3.36, 41.19], [2.39, 4.21, 39.91], [4.78, 5.89, 39.91], [7.16, 5.05, 38.64], [5.97, 1.68, 37.36], [3.58, 2.51, 36.11], [5.98, 4.21, 36.11], [5.97, 6.74, 34.79], [4.78, 3.37, 33.58], [4.77, 0.84, 32.24], [7.11, 2.49, 32.26], [7.2, 5.0, 31.18], [3.59, 5.05, 45.02], [8.36, 5.89, 43.74], [1.2, 0.83, 43.74], [1.2, 3.36, 42.47], [2.39, 6.74, 41.19], [4.78, 0.83, 39.91], [7.16, 2.52, 39.91], [2.39, 1.68, 38.64], [3.59, 5.05, 37.36], [8.35, 5.89, 36.11], [1.21, 0.84, 36.11], [1.2, 3.36, 34.8], [2.39, 6.74, 33.57], [2.44, 4.24, 32.26], [4.78, 5.9, 32.24], [2.35, 1.73, 31.18]], "largest_force_eV_per_A": 0.046}, "notes_on_the_results": {"warnings": ["r²SCAN all but closes Sc₂Te₃'s gap, so its edges are less sure.", "The Fermi level has reached r²SCAN's own conduction band, whose carriers hold it back, so the barriers are less sure. The edges are read just behind the relaxed atoms."]}, "run_times": ["structure search with the learned potential PET-MAD and D3 (72 atoms): 92 s on 16 vCPUs (AMD EPYC).", "r²SCAN+rVV10 potentials and edges of a bulk crystal in our DFT code (20 atoms): 26 s on 16 vCPUs (Intel Xeon).", "HSE06 band edges of a bulk crystal in our DFT code (20 atoms): 36 s on 60 vCPUs (AMD EPYC).", "r²SCAN+rVV10 relaxation of a slab in our DFT code, 3 runs (32 to 72 atoms): 52 to 939 s each on 16 vCPUs (AMD EPYC, Intel Xeon).", "r²SCAN+rVV10 single point of a slab in our DFT code (72 atoms): 267 s on 60 vCPUs (AMD EPYC).", "r²SCAN+rVV10 single point of a slab in our DFT code, 2 runs (32 to 40 atoms): 63 to 141 s each on 16 vCPUs (AMD EPYC, Intel Xeon)."]}